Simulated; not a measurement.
{"reaction": "Ti(N(CH3)2)2Cl2 + SiH4 → Ti(N(CH3)2)2(SiH3)Cl + HCl", "what": "Silylation in the gas: the SiH3 of SiH4 takes the place of Cl on Ti, and that leaves with its H.", "about": "One reaction of two uncharged molecules in the gas. The first is a precursor for atomic layer or chemical vapour deposition, a fragment of one or the product of its earlier exchanges, and the other a co-reactant, etchant, by-product or radical that it may meet. Such reactions run where doses overlap, and are only analogues of those on a surface. The reaction was listed by rule, so the same pair may react faster in another way, and its molecules may never have been made. Each is taken as a monomer, though some, such as BH3 and many of Al's, dimerise. Formulas show which atoms are joined, and no multiple bonds.", "method": {"program": "PySCF 2.15.1, in Gaussian basis sets with density fitting. Elements beyond Kr have scalar-relativistic core potentials, and lighter ones no relativity.", "search": "The learned potential OrbMol-v2 searched each molecule's shapes, conformers and spins. It sought the path from random guesses with the bonds half made, and by drawing the free molecules together, and followed each saddle down on both sides. Isomers of one complex are taken to interconvert freely.", "structures": "The lowest few forms of each molecule and the lowest path's saddles were relaxed in ωB97X-D3(BJ), in def2-TZVP with def2-SVP on C and H. So were that path's intermediates, and the reactants' complex and the deepest one where the potential binds them by over 34 kJ/mol, in one whole spin. That functional also gave the harmonic vibrations (by finite differences), the dipoles, the Mayer bond orders and the Hirshfeld charges, whose free atoms are spherical, spin-restricted Hartree–Fock ones.", "energies": "Single points on those structures in def2-TZVPD, with no counterpoise correction. ωB97M-V is the main method, and each molecule has the spin that is lowest in it. Open shells are unrestricted, and so is a singlet saddle, pair's complex or molecule with a partly filled d shell, where ωB97X-D3(BJ) finds that lower. Those states were tested for stability only in that functional, from which the others start. The d⁰ molecules of Cr, Ru and Os were tested too, unless a doubt says otherwise, but are taken as open shells only where all four functionals prefer that by 8 kJ/mol or more, since exact exchange favours it. Other singlet molecules are restricted and untested. r²SCAN has no exact exchange, and usually puts barriers too low. Spin–orbit coupling is left out, but for the levels of free O, OH and halogen atoms, which are from separate first-order PBE0 runs in our DFT code.", "thermal_terms": "Ideal gases at 1 bar, of rigid rotors with unscaled harmonic vibrations, each in one conformer. The entropy of modes under about 100 cm⁻¹ is damped by Grimme's formula. All the methods share these terms.", "rates": "Transition-state theory from the free reactants over each saddle, with Eckart's tunnelling. That is in series with their meeting, as hard spheres 5 Å across, and with the products' parting, by detailed balance with such a meeting (or for a single product, with its falling apart at kT/h). They're forward rates, in the limit of high pressure, with any complex in a steady state. An error of 10 kJ/mol changes one eightfold at 300 °C. The shared entropies' error can be tenfold too, and isn't in the spread."}, "known_errors": ["Against measurements on small molecules, ωB97M-V missed three of our five marks. Its reaction enthalpies are off by 7 kJ/mol on average (8%) in 27 cases with no transition metal, which passed, and by 20 (24%) in 14 with one, which missed. Its 16 rates of abstraction are off threefold on average, which passed. Its 12 other rates are off twentyfold, and their changes between like cases by 106%, which missed. The worst are its only two of transition metals: Ti(NMe2)4 with NH3 is ten million times too slow, for no known reason, and Fe(CO)4 with H2, which changes spin, 20,000 times too fast. Its 20 activation energies are off by 7 kJ/mol (42%), which missed. In that order CCSD(T), which lacks that Ti case, is off by 6%, 16%, elevenfold, eightfold and 21%. Four more cases have no calculated rate. Nearly all the rates are of silanes and germanes, and none is of Mo, W, Ru, Rh or Ir, nor of an exchange between centres, a silylation, an addition to an oxo or a transfer of O.", "In 47 random cases with a rate, most of them small, a separate search from other random starts gave one over ten times higher in 1 (2%), by 300,000 times, and over ten times lower in 2.", "DFT refines only the potential's lowest saddle for a stage, unless that fails. "], "molecules": {"Ti(N(CH3)2)2Cl2": {"spin": "singlet", "reacting_bonds": ["Ti–Cl 2.23 Å, order 1.03"], "dipole_D": 4.69, "symmetry_number": 1}, "SiH4": {"spin": "singlet", "reacting_bonds": ["H–Si 1.48 Å, order 0.96"], "dipole_D": 0.0, "symmetry_number": 12}, "Ti(N(CH3)2)2(SiH3)Cl": {"spin": "singlet", "reacting_bonds": ["Ti–Si 2.53 Å, order 0.92"], "dipole_D": 4.27, "symmetry_number": 1}, "HCl": {"spin": "singlet", "reacting_bonds": ["H–Cl 1.28 Å, order 0.99"], "dipole_D": 1.26, "symmetry_number": 1}}, "reaction_enthalpy_at_298_K_kJ_mol": {"ωB97M-V": 175.4, "PW6B95-D3(BJ)": 176.4, "PBE0-D3(BJ)": 169.6, "r²SCAN-D4": 185.5, "range": "15.9 kJ/mol, 9% of their mean size", "signs": "agree"}, "of_which_zero_point_kJ_mol": -4.1, "reaction_entropy_at_298_K_J_mol_K": 9.3, "ωB97M-V_reaction_free_energy_at_1_bar_kJ_mol": {"100 °C": 172.2, "200 °C": 171.5, "300 °C": 170.6, "400 °C": 169.7}, "paths": [{"whole_spin": "singlet", "tries": 160, "path": "The lowest found. A lower one may exist.", "stages": [{"saddle_between": "the reactants' complex and the products' complex, by descents on the potential, whose saddle is like this one", "imaginary_mode_cm-1": "248i", "enthalpy_over_the_free_reactants_at_298_K_kJ_mol": {"ωB97M-V": 194.4, "PW6B95-D3(BJ)": 182.2, "PBE0-D3(BJ)": 170.0, "r²SCAN-D4": 177.2, "range": "24.4 kJ/mol, 13% of their mean size", "signs": "agree"}, "of_which_zero_point_kJ_mol": -0.6, "entropy_at_298_K_J_mol_K": -155.7, "parting": ["Ti–Cl 2.73 Å, order 0.44", "H–Si 2.02 Å, order 0.17"], "forming": ["Ti–Si 2.65 Å, order 0.74", "H–Cl 1.41 Å, order 0.61"], "other_bonds_between_the_two": ["Ti–H 2.10 Å, order 0.13"], "charge_on_the_first_reactants_atoms_e": 0.05, "structure_Å": "Ti 0.00 0.00 0.00; C -0.47 -1.70 -2.21; H 0.28 -2.23 -2.81; H -0.71 -2.32 -1.33; H -1.39 -1.59 -2.81; N 0.03 -0.39 -1.80; C 0.37 0.48 -2.91; H 0.67 1.47 -2.54; H -0.51 0.61 -3.57; H 1.19 0.06 -3.51; C 2.70 1.28 -0.41; H 2.78 2.39 -0.38; H 3.66 0.86 -0.05; H 2.55 0.97 -1.45; N 1.61 0.81 0.43; C 1.82 1.08 1.84; H 2.68 0.50 2.22; H 2.00 2.16 2.02; H 0.93 0.79 2.43; Cl -0.06 -1.74 1.45; Cl -2.72 -0.26 0.01; Si -0.75 2.54 0.06; H -2.09 3.14 -0.22; H -1.90 0.89 -0.03; H 0.18 3.14 -0.95; H -0.34 3.06 1.40"}]}], "rates": {"°C": [100, 200, 300, 400], "log10_rate_constant_cm3_per_molecule_and_s": {"ωB97M-V": [-41.7, -35.7, -31.8, -29.0], "PW6B95-D3(BJ)": [-40.0, -34.4, -30.7, -28.1], "PBE0-D3(BJ)": [-38.3, -33.1, -29.6, -27.1], "r²SCAN-D4": [-39.3, -33.9, -30.2, -27.7], "range": [3.4, 2.6, 2.2, 1.9]}, "ωB97M-V_log10_chance_per_collision": [-32.3, -26.4, -22.5, -19.7], "ωB97M-V_limited_at_300_°C_by": "a saddle", "ωB97M-V_tunnelling_factor_at_the_highest_saddle": [1.0, 1.0, 1.0, 1.0]}, "run_times": ["search over shapes, conformers and spins, with the learned potential OrbMol-v2, 4 runs (2 to 24 atoms): 10 to 96 s each on 4 vCPUs (AMD EPYC, Intel Xeon).", "ωB97X-D3(BJ) relaxations and vibrations, and single points in four functionals, in PySCF (21 atoms): 2,539 s on 8 vCPUs (AMD EPYC).", "ωB97X-D3(BJ) relaxations and vibrations, and single points in four functionals, in PySCF, 2 runs (2 to 5 atoms): 8 to 24 s each on 4 vCPUs (AMD EPYC).", "ωB97X-D3(BJ) relaxations and vibrations, and single points in four functionals, in PySCF (24 atoms): 1,375 s on 16 vCPUs (Intel Xeon).", "search for a reaction's path, with the learned potential OrbMol-v2, 2 runs (26 atoms): 1,219 to 1,735 s each on 16 vCPUs (AMD EPYC).", "ωB97X-D3(BJ) saddle search and vibrations, and single points in four functionals, in PySCF (26 atoms): 2,934 s on 16 vCPUs (AMD EPYC)."]}